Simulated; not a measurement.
{"series": "Paramagnetic pairs with S on a site of O in wurtzite ZnO, at the charge +1", "what_changes": "its partner (a small v is a vacancy)", "about": "These values are gathered from the members' own records, and the series may have further members that aren't given here. A pair of members is compared in the methods that have both. The methods disagree on it if two put it in opposite orders, each by more than any stated margin, and it's otherwise too close to tell if one is within that margin. Signs are counted likewise. A percentage is null where the mean size is within the margin. Agreement between methods doesn't show that they're right.", "quantities": [{"quantity": "the principal hyperfine coupling of ¹⁷O, for the shell and along the axis where it's largest in HSE06, in MHz", "methods_and_checks": ["These are calculated by DFT in VASP, in HSE06, a dielectric-dependent PBE0, r²SCAN and PBEsol, all at HSE06's static structure, with no spin–orbit coupling. Even in the hybrids, a small isotropic part can be off by tens of per cent or more for that reason, as each record's tests on radicals show. Each cell has one k-point. For the same spin density a coupling goes as 1/S. Against measured couplings, HSE06's median error in size was 7% for nuclei other than transition-metal guests' own, which passed our check, and 39% for those, which missed it: d³ and d⁵ ions were too small, and the d⁷ and d⁸ ions of Co, Ni and Cu too large."], "members": [{"member": "Cu_Zn, S = 1", "note": "the PAW file's error in its metal's a is large. In r²SCAN and PBEsol its spin has another shape than in HSE06, and is probably another state's.", "HSE06": -64.9, "DD-PBE0": -64.1, "r²SCAN": -59.4, "PBEsol": -42.6}, {"member": "S_O, S = 1/2", "note": "never the lowest charge", "HSE06": -22.0, "DD-PBE0": -21.8, "r²SCAN": -24.5, "PBEsol": -19.4}, {"member": "v_O, S = 1/2", "note": "never the lowest charge", "HSE06": -32.3, "DD-PBE0": -32.3, "r²SCAN": -31.9, "PBEsol": -28.4}, {"member": "v_Zn, S = 1/2", "HSE06": -197.0, "DD-PBE0": -194.0, "r²SCAN": -197.0, "PBEsol": -155.0}], "agreement": {"margin": 1.0, "all methods": {"on_each_member's_sign": {"agree": 4, "disagree": 0}, "on_each_pair's_order": {"agree": 6, "disagree": 0}}, "DD-PBE0 against HSE06": {"on_each_member's_sign": {"agree": 4, "disagree": 0}, "on_each_pair's_order": {"agree": 6, "disagree": 0}, "mean_difference": 1.0, "mean_absolute_difference_as_percent_of_the_mean_size": 1.3, "mean_absolute_difference_in_changes_between_members_as_percent_of_their_mean_size": 1.7}, "r²SCAN against HSE06": {"on_each_member's_sign": {"agree": 4, "disagree": 0}, "on_each_pair's_order": {"agree": 6, "disagree": 0}, "mean_difference": 0.85, "mean_absolute_difference_as_percent_of_the_mean_size": 2.7, "mean_absolute_difference_in_changes_between_members_as_percent_of_their_mean_size": 4.4}, "PBEsol against HSE06": {"on_each_member's_sign": {"agree": 4, "disagree": 0}, "on_each_pair's_order": {"agree": 6, "disagree": 0}, "mean_difference": 17.7, "mean_absolute_difference_as_percent_of_the_mean_size": 22.4, "mean_absolute_difference_in_changes_between_members_as_percent_of_their_mean_size": 24.5}}}, {"quantity": "the principal hyperfine coupling of ⁶⁷Zn, for the shell and along the axis where it's largest in HSE06, in MHz", "methods_and_checks": ["These are calculated by DFT in VASP, in HSE06, a dielectric-dependent PBE0, r²SCAN and PBEsol, all at HSE06's static structure, with no spin–orbit coupling. Even in the hybrids, a small isotropic part can be off by tens of per cent or more for that reason, as each record's tests on radicals show. Each cell has one k-point. For the same spin density a coupling goes as 1/S. Against measured couplings, HSE06's median error in size was 7% for nuclei other than transition-metal guests' own, which passed our check, and 39% for those, which missed it: d³ and d⁵ ions were too small, and the d⁷ and d⁸ ions of Co, Ni and Cu too large."], "members": [{"member": "Cu_Zn, S = 1", "note": "the PAW file's error in its metal's a is large. In r²SCAN and PBEsol its spin has another shape than in HSE06, and is probably another state's.", "HSE06": -4.36, "DD-PBE0": -4.29, "r²SCAN": -5.06, "PBEsol": -3.41}, {"member": "S_O, S = 1/2", "note": "never the lowest charge", "HSE06": -29.6, "DD-PBE0": -29.0, "r²SCAN": -21.9, "PBEsol": -15.4}, {"member": "v_O, S = 1/2", "note": "never the lowest charge", "HSE06": 116.0, "DD-PBE0": 114.0, "r²SCAN": 112.0, "PBEsol": 99.1}, {"member": "v_Zn, S = 1/2", "HSE06": 14.9, "DD-PBE0": 15.1, "r²SCAN": 16.1, "PBEsol": 23.7}], "agreement": {"margin": 1.0, "all methods": {"on_each_member's_sign": {"agree": 4, "disagree": 0}, "on_each_pair's_order": {"agree": 6, "disagree": 0}}, "DD-PBE0 against HSE06": {"on_each_member's_sign": {"agree": 4, "disagree": 0}, "on_each_pair's_order": {"agree": 6, "disagree": 0}, "mean_difference": -0.282, "mean_absolute_difference_as_percent_of_the_mean_size": 1.7, "mean_absolute_difference_in_changes_between_members_as_percent_of_their_mean_size": 1.7}, "r²SCAN against HSE06": {"on_each_member's_sign": {"agree": 4, "disagree": 0}, "on_each_pair's_order": {"agree": 6, "disagree": 0}, "mean_difference": 1.05, "mean_absolute_difference_as_percent_of_the_mean_size": 8.2, "mean_absolute_difference_in_changes_between_members_as_percent_of_their_mean_size": 8.1}, "PBEsol against HSE06": {"on_each_member's_sign": {"agree": 4, "disagree": 0}, "on_each_pair's_order": {"agree": 6, "disagree": 0}, "mean_difference": 1.76, "mean_absolute_difference_as_percent_of_the_mean_size": 24.8, "mean_absolute_difference_in_changes_between_members_as_percent_of_their_mean_size": 22.2}}}]}